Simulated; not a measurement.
{"formula": "Li2SiAs2", "space_group": "Ibam", "property": "relaxed structure and formation energy", "method": {"name": "r²SCAN", "program": "dft", "known_error": "On compounds other than oxides and halides in our tests, it missed measured formation enthalpies by 0.06 eV per atom and volumes by 1.6% on average. Its competing phases and elements may have used any of our builds. Put on one zero, their energies agreed within 0.13 meV per atom in nine of ten, but about one magnetic run in fifty ended in another state."}, "notes": ["A learned potential took the relaxation's first steps, and DFT finished it. No distortion of lower symmetry was looked for, except any that an order of spins or orbitals brings, so the crystal may be unstable against one.", "The hull is built from a list of measured and predicted phases of these elements, in the same method. Most of those were relaxed by a learned potential and then loosely by DFT, which in a few left the potential's cell as it was.", "The formation energy is relative to bcc Li, diamond Si and black As (not its usual form)."], "structure": {"cell": {"a": 6.526, "b": 9.863, "c": 6.225}, "sites": [["Li", "8j", 0.1155, 0.3703, 0], ["Si", "4a", 0, 0, 0.25], ["As", "8j", 0.2094, 0.1165, 0]], "relaxed_in": "r²SCAN", "before_relaxation": {"source": "a guess, made by putting other elements into another crystal's structure, and relaxing or resizing it with learned potentials", "space_group": "Ibam", "cell": {"a": 6.501, "b": 9.957, "c": 6.107}, "sites": [["Li", "8j", 0.1162, 0.3732, 0], ["Si", "4a", 0, 0, 0.25], ["As", "8j", 0.21, 0.119, 0]]}}, "values": {"formation_energy_eV_per_atom": -0.493, "energy_above_hull_meV_per_atom": 48, "cohesive_energy_eV_per_atom": 3.21, "band_gap_eV": 0.7, "gap_is_direct": false, "least_direct_gap_eV": 1.31, "density_g_per_cm3": 3.18, "volume_Å3_per_atom": 20.03, "magnetic_order": "none", "dimensions_of_bonding": 3, "is_polar": false, "nearest_neighbours_Å": {"Si–As": 2.37, "Li–As": 2.58}, "neighbours": {"Li": "5 As (3 at 2.58 to 2.68 and 2 at 3.32 Å), 1 Li at 2.97 Å and 2 Si at 3.22 Å [1 more As at 3.88 Å]", "Si": "4 As at 2.37 Å [SiAs₄ tetrahedron, angles 98 to 122°]", "As": "2 Si at 2.37 Å and 5 Li (3 at 2.58 to 2.68 and 2 at 3.32 Å)"}, "shortest_distances_of_other_pairs_Å": {"Si–Si": 3.11}, "lowest_mixture_of_other_formulas": [{"formula": "Li5SiAs3", "space_group": "P2_1/c", "share_of_atoms": 0.643, "formation_energy_eV_per_atom": -0.689, "structure_is_by_analogy": true}, {"formula": "Li3Si3As7", "space_group": "P2_1/m", "share_of_atoms": 0.186, "formation_energy_eV_per_atom": -0.363, "structure_is_by_analogy": true}, {"formula": "SiAs", "space_group": "Cmc2_1", "share_of_atoms": 0.171, "formation_energy_eV_per_atom": -0.124, "structure_is_by_analogy": true}], "energy_above_that_mixture_meV_per_atom": 38}, "notes_on_the_results": {"notes": ["Through its 5 As, Li shares edges with 7 Li and 2 Si, and corners with 6 Li (Li–As–Li 101 to 169°) and 6 Si. Through its 4 As, Si shares edges with 4 Li and 2 Si, and corners with 12 Li.", "The crystal lies 48 meV per atom above another structure of this formula, one from our own calculations in space group P2_12_12_1. That structure has a formation energy of −0.541 eV per atom and 19.2 Å³ per atom, and is listed with 20 atoms in its primitive cell. On its own mesh of k-points, that structure's gap is 1.8 eV in r²SCAN.", "The relaxed crystal is itself among the listed phases, one built by analogy with a form of K₂SiAs₂.", "No moments survive from a start with parallel spins.", "The band gap is indirect, from Γ to the zone-boundary point k = (0, 1, 0). The least direct gap lies at the zone-boundary point k = (0, 1, 0). Here k is in the reciprocal axes of the conventional cell.", "At its size, the gap in r²SCAN is typically 20 to 40% too narrow, by our tests, and can be under half the real one."]}, "run_times": {"relaxation_and_ground_state": ["The learned potential PET-MAD, first guess at the structure, which DFT may not use (10 atoms): 15 s on 4 vCPUs (AMD EPYC).", "r²SCAN single point, 2 runs (10 atoms): 8 s (48 k-points, spin-polarised) and 8 s (200 k-points) on 4 vCPUs (AMD EPYC).", "r²SCAN relaxation (10 atoms, 5×5×5 k-mesh, 6 steps): 10 s on 16 vCPUs (AMD EPYC).", "r²SCAN single point with band energies (10 atoms, 5×5×5 k-mesh, bands at 102 k-points): 6 s on 16 vCPUs (AMD EPYC).", "r²SCAN single point with band energies (10 atoms, 5×5×5 k-mesh, bands at 8 k-points): 9 s on 4 vCPUs (Intel Xeon).", "Together these used 6.9 vCPU-minutes."]}}